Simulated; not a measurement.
{"material": "R3m ZrCl₂(0001) on Pna2₁ CdP₂(110)", "family": "junctions of semiconductors and insulators", "design": {"substrate": "CdP2", "film": "ZrCl2", "fit": 1}, "method": "One abrupt interface between two stoichiometric slabs in vacuum, at 0 K, with the film strained to the substrate. Indices are on the axes of each space group's standard setting. Each crystal was relaxed beforehand in r²SCAN+rVV10 in VASP. The learned potential PET-MAD ranked its faces and endings, and with D3 chose the arrangement, and but for magnetic metals and some other magnets set the film's thinning and inner displacements and each slab's far face, which DFT holds as they are. r²SCAN+rVV10 in our DFT code (PAW, 480 eV, dipole correction) relaxed up to 6 Å on each side of the interface, and the same atoms of each slab alone, for up to three pairs of endings. The values are those of the pair with the highest work of separation less the cost of its two cuts, which is the potential's less what the bare slabs gain in DFT. Band edges are those of the unstrained bulk crystals in HSE06, plus any spin–orbit shift from r²SCAN in VASP, lined up by the atoms' potentials in each slab's middle, and followed to the interface along any field there.", "check_against_measurements": {"summary": "The valence offsets were compared with published measurements on 103 pairs, whatever face was measured, and the conduction offsets on 40, many of them derived from measured gaps. They were 0.91 and 0.93 eV off (root mean square). Half of the valence offsets were within 0.38 eV, but 19 missed by over 1 eV, and the worst by 3.9 eV. Sorted afterwards, those with a face that is said to be made neutral by a partly filled plane, or with a warning of a field, did no better than predicting no change, and those with a gap of over 6 eV were about 1.2 eV off. The work and the dipole are unchecked. About a fifth of the library was added after this comparison: most of its magnets, ordered alloys and semimetals, every crystal of over 24 atoms, and those with Pr, Nd or a noble gas.", "properties": {"valence offset": {"bar": "missed, with a mean error in a change of 0.92 eV, against a bar of 0.35 and 1.76 for predicting no change", "least_change_taken_as_resolved": "0.95 eV"}, "conduction offset": {"bar": "missed, with a mean error in a change of 0.70 eV, against a bar of 0.35 and 1.42 for predicting no change", "least_change_taken_as_resolved": "0.95 eV"}}}, "known_limit": "Our DFT code often warns that a k-mesh, which is shifted off Γ, lacks the crystal's symmetry. For 107 bulk crystals with that warning, the HSE06 gaps were within 0.1 eV of VASP's. Its effect on the slabs is untested.", "warnings": ["Nothing tests how far the two crystals would react in time, or whether this interface could be grown. Other faces, endings or oxygen contents can give very different values."], "substrate": {"formula": "CdP2", "space_group": "Pna2_1", "lattice_lengths_A": [9.919, 5.402, 5.17], "face": "(110)", "cells_in_the_ending": 1, "outer_planes_before_relaxing": "Cd, CdP₂ at 1.0 Å, P at 1.3 Å, P at 1.8 Å", "on_the_relaxed_bare_face": "each element's outermost atom lies at a depth of 0.0 Å for P and 0.1 Å for Cd", "hse06_gap_eV": 2.12, "r2scan_rvv10_gap_without_spin_orbit_coupling_eV": 1.6, "spin_orbit_coupling_included": true, "bare_ionisation_energy_eV": 5.18, "bare_electron_affinity_eV": 3.06}, "film": {"formula": "ZrCl2", "space_group": "R3m", "lattice_lengths_A": [3.389, 3.389, 19.423], "face": "(0001)", "cells_in_the_ending": 1, "outer_planes_before_relaxing": "Cl, Zr at 1.7 Å", "on_the_relaxed_bare_face": "each element's outermost atom lies at a depth of 0.0 Å for Cl and 1.7 Å for Zr", "note": "The lattice lengths are the unstrained crystal's, and the bare levels the strained film's.", "hse06_gap_eV": 1.37, "r2scan_rvv10_gap_without_spin_orbit_coupling_eV": 1.02, "spin_orbit_coupling_included": true, "bare_ionisation_energy_eV": 4.32, "bare_electron_affinity_eV": 2.95}, "fit": "12 cells of ZrCl₂(0001) on 2 of CdP₂(110), with [2-1-10] along [001], in 116.8 Å² and 240 atoms; the film is strained by +1.7% and −3.8% in the plane and +0.8% along its normal", "values": {"valence_offset_eV": 0.58, "conduction_offset_eV": -0.17, "work_of_separation_J_per_m2": 0.26, "shortest_distance_across_A": 3.14, "interface_dipole_eV": -0.28, "alignment": "straddling (type I), with the lower conduction edge in ZrCl₂ and the higher valence edge in ZrCl₂"}, "standard_errors": {}, "definitions": {"valence_offset_eV": "The film's valence edge less the substrate's.", "conduction_offset_eV": "The film's conduction edge less the substrate's.", "work_of_separation_J_per_m2": "The energy to part the interface into two relaxed slabs, with the film still strained.", "shortest_distance_across_A": "The shortest distance between an atom of the substrate and one of the film.", "interface_dipole_eV": "How far joining raises the film's levels against the substrate's, from where a common vacuum level puts them."}, "search": ["the learned potential PET-MAD, with D3's dispersion, relaxed 32 placings, and has a work of separation of 0.27 J/m² for this one", "CdP₂ ends, before relaxing and in one cell of its face, in Cd, CdP₂ at 1.0 Å, P at 1.3 Å, P at 1.8 Å", "ZrCl₂ ends, before relaxing and in one cell of its face, in Cl, Zr at 1.7 Å"], "other_endings": [], "bonding": "shortest distance across 3.14 Å (Cl–Cd, the film's atom first); contacts within 1.17 times their covalent radii and 0.7 Å of both atoms' shortest: none", "structure": {"cell_A": [[10.34, 0.0, 0.0], [0.0, 11.295, 0.0], [0.0, 0.0, 56.0]], "symbols": "Cd Cd P P P P P P P P Cd Cd Cd Cd P P P P P P P P Cd Cd Cd Cd P P P P P P P P Cd Cd Cd Cd P P P P P P P P Cd Cd Cd Cd P P P P P P P P Cd Cd Cd Cd P P P P P P P P Cd Cd Cd Cd P P P P P P P P Cd Cd Cd Cd P P P P P P P P Cd Cd Cl Zr Cl Cl Zr Cl Cl Zr Cl Cl Zr Cl Cl Zr Cl Cl Zr Cl Cl Zr Cl Cl Zr Cl Cl Zr Cl Cl Zr Cl Cl Zr Cl Cl Zr Cl Cl Zr Cl Cl Zr Cl Cl Zr Cl Cl Zr Cl Cl Zr Cl Cl Zr Cl Cl Zr Cl Cl Zr Cl Cl Zr Cl Cl Zr Cl Cl Zr Cl Cl Zr Cl Cl Zr Cl Cl Zr Cl Cl Zr Cl Cl Zr Cl Cl Zr Cl Cl Zr Cl Cl Zr Cl Cl Zr Cl Cl Zr Cl Cl Zr Cl Cl Zr Cl Cl Zr Cl Cl Zr Cl Cl Zr Cl Cl Zr Cl Cl Zr Cl Cl Zr Cl Cl Zr Cl Cl Zr Cl Cl Zr Cl Cl Zr Cl Cl Zr Cl Cl Zr Cl Cl Zr Cl", "substrate_atoms": 96, "positions_from_the_learned_potential_A": [[10.28, 5.99, 6.65], [10.14, 0.15, 7.14], [3.22, 9.58, 6.61], [0.98, 3.79, 6.68], [4.31, 2.54, 6.89], [4.22, 8.0, 7.69], [1.79, 10.25, 8.19], [1.82, 4.22, 8.67], [3.46, 2.76, 8.87], [0.75, 8.55, 9.01], [2.49, 6.64, 9.11], [2.6, 0.57, 9.99], [0.04, 3.71, 10.49], [0.0, 8.83, 11.45], [3.36, 6.99, 11.52], [0.77, 1.45, 11.58], [4.38, 11.22, 11.78], [4.38, 5.27, 12.33], [1.79, 7.65, 12.91], [1.79, 1.7, 13.47], [3.36, 0.17, 13.67], [0.77, 5.93, 13.73], [2.59, 4.09, 13.79], [2.59, 9.22, 14.74], [0.0, 1.11, 15.25], [0.0, 6.24, 16.2], [3.36, 4.41, 16.26], [0.77, 10.16, 16.32], [4.38, 8.63, 16.52], [4.38, 2.68, 17.08], [1.79, 5.07, 17.66], [1.79, 10.41, 18.21], [3.36, 8.88, 18.41], [0.77, 3.34, 18.47], [2.59, 1.51, 18.54], [2.64, 6.62, 19.49], [0.01, 9.78, 20.01], [10.26, 3.69, 20.88], [3.34, 1.81, 20.98], [0.86, 7.57, 21.07], [4.4, 6.12, 21.32], [4.35, 0.08, 21.79], [1.66, 2.37, 22.32], [1.7, 7.79, 23.05], [3.54, 6.57, 23.29], [0.64, 0.79, 23.36], [2.36, 10.2, 22.9], [2.53, 4.35, 23.48], [5.11, 5.99, 6.65], [4.97, 0.15, 7.14], [8.39, 9.58, 6.61], [6.15, 3.79, 6.68], [9.48, 2.54, 6.89], [9.39, 8.0, 7.69], [6.96, 10.25, 8.19], [6.99, 4.22, 8.67], [8.63, 2.76, 8.87], [5.92, 8.55, 9.01], [7.66, 6.64, 9.11], [7.77, 0.57, 9.99], [5.21, 3.71, 10.49], [5.17, 8.83, 11.45], [8.53, 6.99, 11.52], [5.94, 1.45, 11.58], [9.55, 11.22, 11.78], [9.55, 5.27, 12.33], [6.96, 7.65, 12.91], [6.96, 1.7, 13.47], [8.53, 0.17, 13.67], [5.94, 5.93, 13.73], [7.76, 4.09, 13.79], [7.76, 9.22, 14.74], [5.17, 1.11, 15.25], [5.17, 6.24, 16.2], [8.53, 4.41, 16.26], [5.94, 10.16, 16.32], [9.55, 8.63, 16.52], [9.55, 2.68, 17.08], [6.96, 5.07, 17.66], [6.96, 10.41, 18.21], [8.53, 8.88, 18.41], [5.94, 3.34, 18.47], [7.76, 1.51, 18.54], [7.78, 6.63, 19.49], [5.19, 9.76, 20.01], [5.1, 3.71, 20.9], [8.5, 1.79, 20.98], [6.05, 7.57, 21.14], [9.58, 6.09, 21.26], [9.54, 0.09, 21.81], [6.82, 2.34, 22.33], [6.94, 7.73, 23.11], [8.78, 6.49, 23.26], [5.81, 0.72, 23.33], [7.57, 10.15, 22.91], [7.77, 4.27, 23.51], [1.95, 7.61, 49.39], [0.23, 6.69, 47.65], [1.95, 7.61, 45.92], [0.23, 6.72, 42.91], [1.96, 5.8, 41.18], [3.68, 6.71, 39.45], [1.96, 5.78, 36.38], [1.96, 7.68, 34.65], [1.96, 5.77, 32.92], [1.95, 7.71, 29.91], [0.23, 6.79, 28.17], [1.96, 7.71, 26.46], [1.95, 1.96, 49.39], [0.23, 1.05, 47.65], [1.95, 1.96, 45.92], [0.23, 1.07, 42.91], [1.96, 0.15, 41.18], [3.68, 1.07, 39.45], [1.96, 0.13, 36.38], [1.96, 2.03, 34.65], [1.96, 0.13, 32.92], [1.94, 2.06, 29.91], [0.23, 1.15, 28.16], [1.96, 2.08, 26.42], [0.23, 10.44, 49.39], [8.85, 9.52, 47.65], [0.23, 10.43, 45.92], [8.85, 9.54, 42.91], [0.24, 8.62, 41.18], [1.96, 9.54, 39.45], [0.23, 8.6, 36.38], [0.24, 10.51, 34.65], [0.24, 8.6, 32.92], [0.23, 10.54, 29.9], [8.84, 9.62, 28.18], [0.22, 10.53, 26.44], [8.84, 7.61, 49.39], [7.12, 6.69, 47.65], [8.85, 7.61, 45.92], [7.13, 6.72, 42.91], [8.85, 5.8, 41.18], [0.24, 6.71, 39.45], [8.85, 5.78, 36.38], [8.85, 7.68, 34.65], [8.85, 5.77, 32.92], [8.84, 7.71, 29.91], [7.12, 6.8, 28.18], [8.84, 7.72, 26.45], [0.23, 4.79, 49.39], [8.85, 3.87, 47.65], [0.23, 4.79, 45.92], [8.85, 3.89, 42.91], [0.24, 2.98, 41.18], [1.96, 3.89, 39.45], [0.23, 2.95, 36.38], [0.24, 4.86, 34.65], [0.24, 2.95, 32.92], [0.22, 4.89, 29.91], [8.84, 3.97, 28.17], [0.24, 4.89, 26.41], [8.84, 1.96, 49.39], [7.12, 1.05, 47.65], [8.85, 1.96, 45.92], [7.13, 1.07, 42.91], [8.85, 0.15, 41.18], [0.24, 1.07, 39.45], [8.85, 0.13, 36.38], [8.85, 2.03, 34.65], [8.85, 0.13, 32.92], [8.85, 2.07, 29.9], [7.12, 1.16, 28.17], [8.84, 2.07, 26.4], [7.12, 10.44, 49.39], [5.4, 9.52, 47.65], [7.12, 10.43, 45.92], [5.4, 9.54, 42.91], [7.13, 8.62, 41.18], [8.85, 9.54, 39.45], [7.13, 8.6, 36.38], [7.13, 10.51, 34.65], [7.13, 8.6, 32.92], [7.12, 10.54, 29.91], [5.39, 9.62, 28.17], [7.13, 10.53, 26.43], [5.4, 7.61, 49.39], [3.68, 6.69, 47.65], [5.4, 7.61, 45.92], [3.68, 6.72, 42.91], [5.41, 5.8, 41.18], [7.13, 6.71, 39.45], [5.4, 5.78, 36.38], [5.41, 7.68, 34.65], [5.41, 5.77, 32.92], [5.4, 7.72, 29.91], [3.67, 6.8, 28.19], [5.39, 7.71, 26.45], [7.12, 4.79, 49.39], [5.4, 3.87, 47.65], [7.12, 4.79, 45.92], [5.4, 3.89, 42.91], [7.13, 2.98, 41.18], [8.85, 3.89, 39.45], [7.13, 2.95, 36.38], [7.13, 4.86, 34.65], [7.13, 2.95, 32.92], [7.13, 4.89, 29.92], [5.41, 3.97, 28.19], [7.11, 4.89, 26.42], [5.4, 1.96, 49.39], [3.68, 1.05, 47.65], [5.4, 1.96, 45.92], [3.68, 1.07, 42.91], [5.41, 0.15, 41.18], [7.13, 1.07, 39.45], [5.4, 0.13, 36.38], [5.41, 2.03, 34.65], [5.41, 0.13, 32.92], [5.4, 2.06, 29.91], [3.67, 1.15, 28.17], [5.4, 2.08, 26.45], [3.67, 10.44, 49.39], [1.95, 9.52, 47.65], [3.68, 10.43, 45.92], [1.96, 9.54, 42.91], [3.68, 8.62, 41.18], [5.41, 9.54, 39.45], [3.68, 8.6, 36.38], [3.68, 10.51, 34.65], [3.68, 8.6, 32.92], [3.67, 10.54, 29.91], [1.96, 9.62, 28.17], [3.67, 10.54, 26.41], [3.67, 4.79, 49.39], [1.95, 3.87, 47.65], [3.68, 4.79, 45.92], [1.96, 3.89, 42.91], [3.68, 2.98, 41.18], [5.41, 3.89, 39.45], [3.68, 2.95, 36.38], [3.68, 4.86, 34.65], [3.68, 2.95, 32.92], [3.67, 4.89, 29.92], [1.94, 3.97, 28.18], [3.68, 4.88, 26.46]], "relaxed_positions_A": [[10.28, 5.99, 6.65], [10.14, 0.15, 7.14], [3.22, 9.58, 6.61], [0.98, 3.79, 6.68], [4.31, 2.54, 6.89], [4.22, 8.0, 7.69], [1.79, 10.25, 8.19], [1.82, 4.22, 8.67], [3.46, 2.76, 8.87], [0.75, 8.55, 9.01], [2.49, 6.64, 9.11], [2.6, 0.57, 9.99], [0.04, 3.71, 10.49], [0.0, 8.83, 11.45], [3.36, 6.99, 11.52], [0.77, 1.45, 11.58], [4.38, 11.22, 11.78], [4.38, 5.27, 12.33], [1.79, 7.65, 12.91], [1.79, 1.7, 13.47], [3.36, 0.17, 13.67], [0.77, 5.93, 13.73], [2.59, 4.09, 13.79], [2.59, 9.22, 14.74], [0.0, 1.11, 15.25], [0.0, 6.24, 16.2], [3.36, 4.41, 16.26], [0.77, 10.16, 16.32], [4.38, 8.63, 16.52], [4.38, 2.68, 17.08], [1.79, 5.07, 17.66], [1.79, 10.41, 18.21], [3.36, 8.88, 18.41], [0.77, 3.34, 18.47], [2.59, 1.51, 18.54], [2.64, 6.62, 19.5], [0.01, 9.79, 19.99], [10.26, 3.67, 20.89], [3.33, 1.81, 20.99], [0.86, 7.59, 21.08], [4.41, 6.12, 21.33], [4.36, 0.08, 21.8], [1.66, 2.37, 22.32], [1.69, 7.81, 23.07], [3.53, 6.59, 23.3], [0.63, 0.8, 23.39], [2.36, 10.21, 22.89], [2.51, 4.37, 23.42], [5.11, 5.99, 6.65], [4.97, 0.15, 7.14], [8.39, 9.58, 6.61], [6.15, 3.79, 6.68], [9.48, 2.54, 6.89], [9.39, 8.0, 7.69], [6.96, 10.25, 8.19], [6.99, 4.22, 8.67], [8.63, 2.76, 8.87], [5.92, 8.55, 9.01], [7.66, 6.64, 9.11], [7.77, 0.57, 9.99], [5.21, 3.71, 10.49], [5.17, 8.83, 11.45], [8.53, 6.99, 11.52], [5.94, 1.45, 11.58], [9.55, 11.22, 11.78], [9.55, 5.27, 12.33], [6.96, 7.65, 12.91], [6.96, 1.7, 13.47], [8.53, 0.17, 13.67], [5.94, 5.93, 13.73], [7.76, 4.09, 13.79], [7.76, 9.22, 14.74], [5.17, 1.11, 15.25], [5.17, 6.24, 16.2], [8.53, 4.41, 16.26], [5.94, 10.16, 16.32], [9.55, 8.63, 16.52], [9.55, 2.68, 17.08], [6.96, 5.07, 17.66], [6.96, 10.41, 18.21], [8.53, 8.88, 18.41], [5.94, 3.34, 18.47], [7.76, 1.51, 18.54], [7.78, 6.63, 19.5], [5.19, 9.77, 19.99], [5.11, 3.7, 20.91], [8.49, 1.79, 21.0], [6.05, 7.58, 21.15], [9.58, 6.09, 21.27], [9.55, 0.09, 21.83], [6.82, 2.33, 22.34], [6.95, 7.74, 23.13], [8.78, 6.5, 23.27], [5.8, 0.72, 23.36], [7.57, 10.15, 22.9], [7.76, 4.29, 23.44], [1.95, 7.59, 49.41], [0.22, 6.68, 47.68], [1.95, 7.59, 45.95], [0.23, 6.7, 42.94], [1.95, 5.78, 41.21], [3.68, 6.7, 39.48], [1.95, 5.76, 36.41], [1.95, 7.66, 34.68], [1.95, 5.76, 32.95], [1.94, 7.71, 29.92], [0.23, 6.79, 28.18], [1.96, 7.71, 26.48], [1.95, 1.95, 49.41], [0.22, 1.03, 47.68], [1.95, 1.95, 45.95], [0.23, 1.05, 42.94], [1.95, 0.13, 41.21], [3.68, 1.05, 39.48], [1.95, 0.11, 36.41], [1.95, 2.02, 34.68], [1.95, 0.11, 32.95], [1.95, 2.06, 29.9], [0.22, 1.15, 28.17], [1.96, 2.07, 26.45], [0.22, 10.42, 49.41], [8.84, 9.5, 47.68], [0.22, 10.42, 45.95], [8.84, 9.52, 42.94], [0.23, 8.61, 41.21], [1.95, 9.52, 39.48], [0.23, 8.58, 36.41], [0.23, 10.49, 34.68], [0.23, 8.58, 32.95], [0.23, 10.54, 29.91], [8.84, 9.62, 28.19], [0.22, 10.52, 26.46], [8.84, 7.59, 49.41], [7.12, 6.68, 47.68], [8.84, 7.59, 45.95], [7.12, 6.7, 42.94], [8.85, 5.78, 41.21], [0.23, 6.7, 39.48], [8.84, 5.76, 36.41], [8.85, 7.66, 34.68], [8.85, 5.76, 32.95], [8.84, 7.71, 29.91], [7.12, 6.8, 28.18], [8.84, 7.72, 26.47], [0.22, 4.77, 49.41], [8.84, 3.85, 47.68], [0.22, 4.77, 45.95], [8.84, 3.88, 42.94], [0.23, 2.96, 41.21], [1.95, 3.87, 39.48], [0.23, 2.94, 36.41], [0.23, 4.84, 34.68], [0.23, 2.93, 32.95], [0.22, 4.89, 29.9], [8.85, 3.97, 28.17], [0.24, 4.89, 26.43], [8.84, 1.95, 49.41], [7.12, 1.03, 47.68], [8.84, 1.95, 45.95], [7.12, 1.05, 42.94], [8.85, 0.13, 41.21], [0.23, 1.05, 39.48], [8.84, 0.11, 36.41], [8.85, 2.02, 34.68], [8.85, 0.11, 32.95], [8.85, 2.07, 29.9], [7.12, 1.15, 28.17], [8.84, 2.07, 26.43], [7.12, 10.42, 49.41], [5.39, 9.5, 47.68], [7.12, 10.42, 45.95], [5.4, 9.52, 42.94], [7.12, 8.61, 41.21], [8.85, 9.52, 39.48], [7.12, 8.58, 36.41], [7.12, 10.49, 34.68], [7.12, 8.58, 32.95], [7.12, 10.54, 29.91], [5.4, 9.62, 28.18], [7.13, 10.53, 26.45], [5.39, 7.59, 49.41], [3.67, 6.68, 47.68], [5.39, 7.59, 45.95], [3.67, 6.7, 42.94], [5.4, 5.78, 41.21], [7.12, 6.7, 39.48], [5.4, 5.76, 36.41], [5.4, 7.66, 34.68], [5.4, 5.76, 32.95], [5.4, 7.72, 29.92], [3.68, 6.8, 28.2], [5.39, 7.71, 26.47], [7.12, 4.77, 49.41], [5.39, 3.85, 47.68], [7.12, 4.77, 45.95], [5.4, 3.88, 42.94], [7.12, 2.96, 41.21], [8.85, 3.87, 39.48], [7.12, 2.94, 36.41], [7.12, 4.84, 34.68], [7.12, 2.93, 32.95], [7.13, 4.89, 29.91], [5.39, 3.97, 28.2], [7.1, 4.89, 26.45], [5.39, 1.95, 49.41], [3.67, 1.03, 47.68], [5.39, 1.95, 45.95], [3.67, 1.05, 42.94], [5.4, 0.13, 41.21], [7.12, 1.05, 39.48], [5.4, 0.11, 36.41], [5.4, 2.02, 34.68], [5.4, 0.11, 32.95], [5.4, 2.06, 29.91], [3.67, 1.15, 28.18], [5.39, 2.08, 26.48], [3.67, 10.42, 49.41], [1.95, 9.5, 47.68], [3.67, 10.42, 45.95], [1.95, 9.52, 42.94], [3.68, 8.61, 41.21], [5.4, 9.52, 39.48], [3.67, 8.58, 36.41], [3.68, 10.49, 34.68], [3.68, 8.58, 32.95], [3.67, 10.54, 29.9], [1.95, 9.62, 28.18], [3.67, 10.54, 26.43], [3.67, 4.77, 49.41], [1.95, 3.85, 47.68], [3.67, 4.77, 45.95], [1.95, 3.88, 42.94], [3.68, 2.96, 41.21], [5.4, 3.87, 39.48], [3.67, 2.94, 36.41], [3.68, 4.84, 34.68], [3.68, 2.93, 32.95], [3.67, 4.89, 29.92], [1.95, 3.97, 28.18], [3.68, 4.88, 26.48]], "largest_force_eV_per_A": 0.068}, "run_times": ["structure search with the learned potential PET-MAD and D3 (240 atoms): 439 s on 16 vCPUs (AMD EPYC).", "r²SCAN+rVV10 potentials and edges of a bulk crystal in our DFT code, 2 runs (3 to 12 atoms): 5 to 7 s each on 16 vCPUs (AMD EPYC).", "HSE06 band edges of a bulk crystal in our DFT code, 2 runs (3 to 12 atoms): 13 to 15 s each on 16 vCPUs (AMD EPYC, Intel Xeon).", "r²SCAN+rVV10 relaxation of a slab in our DFT code, 3 runs (96 to 240 atoms): 127 to 721 s each on 16 vCPUs (AMD EPYC, Intel Xeon).", "r²SCAN+rVV10 single point of a slab in our DFT code, 3 runs (96 to 240 atoms): 66 to 220 s each on 16 vCPUs (AMD EPYC, Intel Xeon)."]}